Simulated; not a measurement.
{"series": "Thermal ALD from Ti(C6H6)2 and AlH(CH3)2", "what_changes": "the film or its face", "about": "These values are gathered from the members' own records, and the series may have further members that aren't given here. A pair of members is compared in the methods that have both. The methods disagree on it if two put it in opposite orders, each by more than any stated margin, and it's otherwise too close to tell if one is within that margin. Signs are counted likewise. A percentage is null where the mean size is within the margin. Agreement between methods doesn't show that they're right.", "quantities": [{"quantity": "the lowest temperature at which one dose of the precursor by itself leaves a C atom a nm² in broken ligands, in K", "methods_and_checks": ["Our own mean-field simulations of thermal ALD on one face of the film, every 25 °C from 50 to 650 °C, with rate constants from plane-wave DFT: rev-vdW-DF2's structures and vibrations, and each functional's single points. Doses are 10 Pa of the precursor for 2 s and 100 Pa of each co-reactant for 10 s. optB88-vdW is close kin to rev-vdW-DF2, and RPBE has no dispersion, which can give a molecule a false barrier to landing. The model has only the film's own surface and buries free carbon only where a quantity says so, so it can miss the decomposition that ends a real window. It assumes that by-products never return, so that an uphill cycle can run, that a dose of Si or B limits itself, and that just one layer of a compound film can react in a cycle, and mixes freely. It also assumes that H and a co-reactant's own species don't crowd the precursor's, though in DFT's layers they do. Many windows rest on that, so a note gives rev-vdW-DF2's value with shared crowding where it differs. Each cycle has its own list of steps, whose choice can change a carbon-bearing precursor's growth hundreds of times, and decide whether there is any. A full layer can jam, since a step's products need their whole size in it, which can give a false lack of growth. Growth can be very sensitive to those sizes: making one residue 7% smaller cut one cycle's a hundredfold, and giving fragments that differ only in H their own sizes, in place of one, moved some onsets by over 200 K, in several functionals alike. Growth counts as the film's where it's near its composition, the precursor doesn't go on depositing with its residues, and no one foreign solid stays favoured, with over one atom a nm² of its foreign elements on the face, through all the doses (in unlimited growth, the precursor's) of the last cycle, or of most of the last ones where they swing. One usually is after some dose, so a real film may be impure. Growth doesn't count as self-limited where a longer dose of the precursor, or of a co-reactant with Al or Zn, was found to raise the deposit steeply, to several layers. All four functionals put every checked deposition from a halide, a carbonyl or RuO4 too far uphill, by about half of its enthalpy's mean size, so a lack of growth, or etching, may be false even where they agree. This model missed our pass mark against published processes (70% of each outcome right, and temperatures within 50 K, better than guessing their median and 75% in order). So did an earlier version, whose cases guided its changes. It ran at its own doses, on flat faces, and is fitted to no case, but wasn't built blind to any. Growth counted, self-limited or not, at any temperature that the paper tried, unless one foreign solid stayed favoured. The figures are rev-vdW-DF2's. Its new cases are too few for a pass. Of 6 processes that grew the metal, it grew it in 3, but all of those are just old cases with one more dose. In 6 that grew an oxide or a nitride, it grew no metal, but nothing else either. For 7 precursors, its temperatures of decomposition were a mean 219 K from the published ones (42% of the absolute temperature; +162 K with its sign), or 120 K (23%; +40 K) if their carbon can become graphite, against 85 K for guessing their median. Many of the published ones are only upper bounds, and one is disputed. On the old cases, which are no test of the changes, it grew the metal in 19 of the 24 that did (RPBE in 4, and rev-vdW-DF2 in 2 if every adsorbate crowds every other), and wrongly in 3 of the 11 that didn't. It was off by 78 K (16%; +58 K) in 18 lowest reported temperatures of growth, against 47 K for guessing, and by 267 K (50%; +255 K) in 8 of decomposition, or 126 K (24%; +37 K) with graphite, against 86 K. Temperatures outside 50 to 650 °C count as those ends, and without graphite 9 of the 15 precursors didn't decompose below 650 °C. Most of the processes that grew the metal burn the ligands of Ru, Rh or Ir, and none confirms the model's growth from a chloride, or of a silicide or an aluminide. The model also missed our pass mark on published processes for Co, Cu, Ni, Pt, W and four nitrides, with no silicide or aluminide among them. They were listed beforehand, but the model was then changed after runs on closely related cycles, and a few weren't calculated. In rev-vdW-DF2 it grew the metal in 13 of 15 that did (7 if every adsorbate crowds every other, and 4 in RPBE), though two of those were only a Cu precursor's own decomposition. The count stayed at 13 until more of nitrogen's steps were added, which made it 14, but that came after these results had been seen, so the gain is no test. It grew the metal in just 2 of 12 more that had been set aside as poorer tests. It grew a conducting nitride in 2 of 10 that did, and only from 450 °C. Of 28 that gave an oxide, another nitride or nothing, it wrongly grew the conductor in 11 (4 with that crowding), and nothing in 14. With O₂ or O₃ as the only co-reactant, all 12 processes of Co, Cu, Ni and W really gave oxides, but it gave the metal in 7. It was off by a mean 122 K (23% of the absolute temperature; +89 K with its sign) in 11 lowest reported temperatures of growth, most of all on the nitrides, against 79 K for guessing their median. In 11 temperatures of decomposition, many only bounds and none on Cu or Ni, it was off by 264 K (51%; +264 K), or 135 K (26%; +84 K) with graphite, against 66 K. Those figures count as 650 °C the 2 that didn't grow below that, and the 7 that didn't decompose (1 with graphite)."], "members": [{"member": "Al₃Ti(110)", "note": "None up to 923 K in RPBE. Perhaps lower in rev-vdW-DF2, r²SCAN+rVV10 and optB88-vdW. The precursor's carbon has no sink in the model's main runs, so any that stays shuts the face, and limits the growth by assumption. A lack of deposition by the precursor alone, or a window's upper end, is therefore no sign that it's stable. Only bare C atoms and chains become graphite, so any other fragments can jam the face, and delay that by over 100 K.", "rev-vdW-DF2": 323.0, "r²SCAN+rVV10": 323.0, "optB88-vdW": 323.0}, {"member": "γ-TiAl(110)", "note": "None up to 923 K in RPBE. Perhaps lower in rev-vdW-DF2, r²SCAN+rVV10 and optB88-vdW. The precursor's carbon has no sink in the model's main runs, so any that stays shuts the face, and limits the growth by assumption. A lack of deposition by the precursor alone, or a window's upper end, is therefore no sign that it's stable. In the other limit, if its carbon can also become graphite with no barrier, which may be too easy, the precursor alone first goes on depositing at 325 °C in rev-vdW-DF2. Only bare C atoms and chains become graphite, so any other fragments can jam the face, and delay that by over 100 K. Near or below the simulated amounts of C*, DFT's layers rebuild the face or react, so their saturation is unsure, and a real face may go on reacting.", "rev-vdW-DF2": 323.0, "r²SCAN+rVV10": 323.0, "optB88-vdW": 323.0}], "agreement": {"margin": 25.0, "all methods": {"on_each_member's_sign": {"agree": 2, "disagree": 0}, "on_each_pair's_order": {"agree": 0, "disagree": 0, "too_close_to_tell": 1}}, "r²SCAN+rVV10 against rev-vdW-DF2": {"on_each_member's_sign": {"agree": 2, "disagree": 0}, "on_each_pair's_order": {"agree": 0, "disagree": 0, "too_close_to_tell": 1}, "mean_difference": 0.0, "mean_absolute_difference_as_percent_of_the_mean_size": 0.0, "mean_absolute_difference_in_changes_between_members_as_percent_of_their_mean_size": null}, "optB88-vdW against rev-vdW-DF2": {"on_each_member's_sign": {"agree": 2, "disagree": 0}, "on_each_pair's_order": {"agree": 0, "disagree": 0, "too_close_to_tell": 1}, "mean_difference": 0.0, "mean_absolute_difference_as_percent_of_the_mean_size": 0.0, "mean_absolute_difference_in_changes_between_members_as_percent_of_their_mean_size": null}}}, {"quantity": "the lowest temperature at which the precursor by itself goes on depositing if its carbon can also become graphite with no barrier, in K", "methods_and_checks": ["Our own mean-field simulations of thermal ALD on one face of the film, every 25 °C from 50 to 650 °C, with rate constants from plane-wave DFT: rev-vdW-DF2's structures and vibrations, and each functional's single points. Doses are 10 Pa of the precursor for 2 s and 100 Pa of each co-reactant for 10 s. optB88-vdW is close kin to rev-vdW-DF2, and RPBE has no dispersion, which can give a molecule a false barrier to landing. The model has only the film's own surface and buries free carbon only where a quantity says so, so it can miss the decomposition that ends a real window. It assumes that by-products never return, so that an uphill cycle can run, that a dose of Si or B limits itself, and that just one layer of a compound film can react in a cycle, and mixes freely. It also assumes that H and a co-reactant's own species don't crowd the precursor's, though in DFT's layers they do. Many windows rest on that, so a note gives rev-vdW-DF2's value with shared crowding where it differs. Each cycle has its own list of steps, whose choice can change a carbon-bearing precursor's growth hundreds of times, and decide whether there is any. A full layer can jam, since a step's products need their whole size in it, which can give a false lack of growth. Growth can be very sensitive to those sizes: making one residue 7% smaller cut one cycle's a hundredfold, and giving fragments that differ only in H their own sizes, in place of one, moved some onsets by over 200 K, in several functionals alike. Growth counts as the film's where it's near its composition, the precursor doesn't go on depositing with its residues, and no one foreign solid stays favoured, with over one atom a nm² of its foreign elements on the face, through all the doses (in unlimited growth, the precursor's) of the last cycle, or of most of the last ones where they swing. One usually is after some dose, so a real film may be impure. Growth doesn't count as self-limited where a longer dose of the precursor, or of a co-reactant with Al or Zn, was found to raise the deposit steeply, to several layers. All four functionals put every checked deposition from a halide, a carbonyl or RuO4 too far uphill, by about half of its enthalpy's mean size, so a lack of growth, or etching, may be false even where they agree. This model missed our pass mark against published processes (70% of each outcome right, and temperatures within 50 K, better than guessing their median and 75% in order). So did an earlier version, whose cases guided its changes. It ran at its own doses, on flat faces, and is fitted to no case, but wasn't built blind to any. Growth counted, self-limited or not, at any temperature that the paper tried, unless one foreign solid stayed favoured. The figures are rev-vdW-DF2's. Its new cases are too few for a pass. Of 6 processes that grew the metal, it grew it in 3, but all of those are just old cases with one more dose. In 6 that grew an oxide or a nitride, it grew no metal, but nothing else either. For 7 precursors, its temperatures of decomposition were a mean 219 K from the published ones (42% of the absolute temperature; +162 K with its sign), or 120 K (23%; +40 K) if their carbon can become graphite, against 85 K for guessing their median. Many of the published ones are only upper bounds, and one is disputed. On the old cases, which are no test of the changes, it grew the metal in 19 of the 24 that did (RPBE in 4, and rev-vdW-DF2 in 2 if every adsorbate crowds every other), and wrongly in 3 of the 11 that didn't. It was off by 78 K (16%; +58 K) in 18 lowest reported temperatures of growth, against 47 K for guessing, and by 267 K (50%; +255 K) in 8 of decomposition, or 126 K (24%; +37 K) with graphite, against 86 K. Temperatures outside 50 to 650 °C count as those ends, and without graphite 9 of the 15 precursors didn't decompose below 650 °C. Most of the processes that grew the metal burn the ligands of Ru, Rh or Ir, and none confirms the model's growth from a chloride, or of a silicide or an aluminide. The model also missed our pass mark on published processes for Co, Cu, Ni, Pt, W and four nitrides, with no silicide or aluminide among them. They were listed beforehand, but the model was then changed after runs on closely related cycles, and a few weren't calculated. In rev-vdW-DF2 it grew the metal in 13 of 15 that did (7 if every adsorbate crowds every other, and 4 in RPBE), though two of those were only a Cu precursor's own decomposition. The count stayed at 13 until more of nitrogen's steps were added, which made it 14, but that came after these results had been seen, so the gain is no test. It grew the metal in just 2 of 12 more that had been set aside as poorer tests. It grew a conducting nitride in 2 of 10 that did, and only from 450 °C. Of 28 that gave an oxide, another nitride or nothing, it wrongly grew the conductor in 11 (4 with that crowding), and nothing in 14. With O₂ or O₃ as the only co-reactant, all 12 processes of Co, Cu, Ni and W really gave oxides, but it gave the metal in 7. It was off by a mean 122 K (23% of the absolute temperature; +89 K with its sign) in 11 lowest reported temperatures of growth, most of all on the nitrides, against 79 K for guessing their median. In 11 temperatures of decomposition, many only bounds and none on Cu or Ni, it was off by 264 K (51%; +264 K), or 135 K (26%; +84 K) with graphite, against 66 K. Those figures count as 650 °C the 2 that didn't grow below that, and the 7 that didn't decompose (1 with graphite)."], "members": [{"member": "Al₃Ti(110)", "note": "No temperature can be given in RPBE. The precursor's carbon has no sink in the model's main runs, so any that stays shuts the face, and limits the growth by assumption. A lack of deposition by the precursor alone, or a window's upper end, is therefore no sign that it's stable. Only bare C atoms and chains become graphite, so any other fragments can jam the face, and delay that by over 100 K."}, {"member": "γ-TiAl(110)", "note": "No temperature can be given in RPBE. The precursor's carbon has no sink in the model's main runs, so any that stays shuts the face, and limits the growth by assumption. A lack of deposition by the precursor alone, or a window's upper end, is therefore no sign that it's stable. In the other limit, if its carbon can also become graphite with no barrier, which may be too easy, the precursor alone first goes on depositing at 325 °C in rev-vdW-DF2. Only bare C atoms and chains become graphite, so any other fragments can jam the face, and delay that by over 100 K. Near or below the simulated amounts of C*, DFT's layers rebuild the face or react, so their saturation is unsure, and a real face may go on reacting.", "rev-vdW-DF2": 598.0, "optB88-vdW": 598.0}]}, {"quantity": "the width of the film's window of self-limited growth up to 400 °C, in K (25 for each temperature in it)", "methods_and_checks": ["Our own mean-field simulations of thermal ALD on one face of the film, every 25 °C from 50 to 650 °C, with rate constants from plane-wave DFT: rev-vdW-DF2's structures and vibrations, and each functional's single points. Doses are 10 Pa of the precursor for 2 s and 100 Pa of each co-reactant for 10 s. optB88-vdW is close kin to rev-vdW-DF2, and RPBE has no dispersion, which can give a molecule a false barrier to landing. The model has only the film's own surface and buries free carbon only where a quantity says so, so it can miss the decomposition that ends a real window. It assumes that by-products never return, so that an uphill cycle can run, that a dose of Si or B limits itself, and that just one layer of a compound film can react in a cycle, and mixes freely. It also assumes that H and a co-reactant's own species don't crowd the precursor's, though in DFT's layers they do. Many windows rest on that, so a note gives rev-vdW-DF2's value with shared crowding where it differs. Each cycle has its own list of steps, whose choice can change a carbon-bearing precursor's growth hundreds of times, and decide whether there is any. A full layer can jam, since a step's products need their whole size in it, which can give a false lack of growth. Growth can be very sensitive to those sizes: making one residue 7% smaller cut one cycle's a hundredfold, and giving fragments that differ only in H their own sizes, in place of one, moved some onsets by over 200 K, in several functionals alike. Growth counts as the film's where it's near its composition, the precursor doesn't go on depositing with its residues, and no one foreign solid stays favoured, with over one atom a nm² of its foreign elements on the face, through all the doses (in unlimited growth, the precursor's) of the last cycle, or of most of the last ones where they swing. One usually is after some dose, so a real film may be impure. Growth doesn't count as self-limited where a longer dose of the precursor, or of a co-reactant with Al or Zn, was found to raise the deposit steeply, to several layers. All four functionals put every checked deposition from a halide, a carbonyl or RuO4 too far uphill, by about half of its enthalpy's mean size, so a lack of growth, or etching, may be false even where they agree. This model missed our pass mark against published processes (70% of each outcome right, and temperatures within 50 K, better than guessing their median and 75% in order). So did an earlier version, whose cases guided its changes. It ran at its own doses, on flat faces, and is fitted to no case, but wasn't built blind to any. Growth counted, self-limited or not, at any temperature that the paper tried, unless one foreign solid stayed favoured. The figures are rev-vdW-DF2's. Its new cases are too few for a pass. Of 6 processes that grew the metal, it grew it in 3, but all of those are just old cases with one more dose. In 6 that grew an oxide or a nitride, it grew no metal, but nothing else either. For 7 precursors, its temperatures of decomposition were a mean 219 K from the published ones (42% of the absolute temperature; +162 K with its sign), or 120 K (23%; +40 K) if their carbon can become graphite, against 85 K for guessing their median. Many of the published ones are only upper bounds, and one is disputed. On the old cases, which are no test of the changes, it grew the metal in 19 of the 24 that did (RPBE in 4, and rev-vdW-DF2 in 2 if every adsorbate crowds every other), and wrongly in 3 of the 11 that didn't. It was off by 78 K (16%; +58 K) in 18 lowest reported temperatures of growth, against 47 K for guessing, and by 267 K (50%; +255 K) in 8 of decomposition, or 126 K (24%; +37 K) with graphite, against 86 K. Temperatures outside 50 to 650 °C count as those ends, and without graphite 9 of the 15 precursors didn't decompose below 650 °C. Most of the processes that grew the metal burn the ligands of Ru, Rh or Ir, and none confirms the model's growth from a chloride, or of a silicide or an aluminide. The model also missed our pass mark on published processes for Co, Cu, Ni, Pt, W and four nitrides, with no silicide or aluminide among them. They were listed beforehand, but the model was then changed after runs on closely related cycles, and a few weren't calculated. In rev-vdW-DF2 it grew the metal in 13 of 15 that did (7 if every adsorbate crowds every other, and 4 in RPBE), though two of those were only a Cu precursor's own decomposition. The count stayed at 13 until more of nitrogen's steps were added, which made it 14, but that came after these results had been seen, so the gain is no test. It grew the metal in just 2 of 12 more that had been set aside as poorer tests. It grew a conducting nitride in 2 of 10 that did, and only from 450 °C. Of 28 that gave an oxide, another nitride or nothing, it wrongly grew the conductor in 11 (4 with that crowding), and nothing in 14. With O₂ or O₃ as the only co-reactant, all 12 processes of Co, Cu, Ni and W really gave oxides, but it gave the metal in 7. It was off by a mean 122 K (23% of the absolute temperature; +89 K with its sign) in 11 lowest reported temperatures of growth, most of all on the nitrides, against 79 K for guessing their median. In 11 temperatures of decomposition, many only bounds and none on Cu or Ni, it was off by 264 K (51%; +264 K), or 135 K (26%; +84 K) with graphite, against 66 K. Those figures count as 650 °C the 2 that didn't grow below that, and the 7 that didn't decompose (1 with graphite)."], "members": [{"member": "Al₃Ti(110)", "note": "The precursor's carbon has no sink in the model's main runs, so any that stays shuts the face, and limits the growth by assumption. A lack of deposition by the precursor alone, or a window's upper end, is therefore no sign that it's stable. Only bare C atoms and chains become graphite, so any other fragments can jam the face, and delay that by over 100 K. ", "rev-vdW-DF2": 0.0, "r²SCAN+rVV10": 0.0, "optB88-vdW": 0.0, "RPBE": 0.0}, {"member": "γ-TiAl(110)", "note": "The precursor's carbon has no sink in the model's main runs, so any that stays shuts the face, and limits the growth by assumption. A lack of deposition by the precursor alone, or a window's upper end, is therefore no sign that it's stable. In the other limit, if its carbon can also become graphite with no barrier, which may be too easy, the precursor alone first goes on depositing at 325 °C in rev-vdW-DF2. Only bare C atoms and chains become graphite, so any other fragments can jam the face, and delay that by over 100 K. Near or below the simulated amounts of C*, DFT's layers rebuild the face or react, so their saturation is unsure, and a real face may go on reacting.", "rev-vdW-DF2": 0.0, "r²SCAN+rVV10": 0.0, "optB88-vdW": 0.0, "RPBE": 0.0}], "agreement": {"margin": 25.0, "all methods but RPBE": {"on_each_member's_sign": {"agree": 0, "disagree": 0, "too_close_to_tell": 2}, "on_each_pair's_order": {"agree": 0, "disagree": 0, "too_close_to_tell": 1}}, "all methods": {"on_each_member's_sign": {"agree": 0, "disagree": 0, "too_close_to_tell": 2}, "on_each_pair's_order": {"agree": 0, "disagree": 0, "too_close_to_tell": 1}}, "r²SCAN+rVV10 against rev-vdW-DF2": {"on_each_member's_sign": {"agree": 0, "disagree": 0, "too_close_to_tell": 2}, "on_each_pair's_order": {"agree": 0, "disagree": 0, "too_close_to_tell": 1}, "mean_difference": 0.0, "mean_absolute_difference_as_percent_of_the_mean_size": null, "mean_absolute_difference_in_changes_between_members_as_percent_of_their_mean_size": null}, "optB88-vdW against rev-vdW-DF2": {"on_each_member's_sign": {"agree": 0, "disagree": 0, "too_close_to_tell": 2}, "on_each_pair's_order": {"agree": 0, "disagree": 0, "too_close_to_tell": 1}, "mean_difference": 0.0, "mean_absolute_difference_as_percent_of_the_mean_size": null, "mean_absolute_difference_in_changes_between_members_as_percent_of_their_mean_size": null}, "RPBE against rev-vdW-DF2": {"on_each_member's_sign": {"agree": 0, "disagree": 0, "too_close_to_tell": 2}, "on_each_pair's_order": {"agree": 0, "disagree": 0, "too_close_to_tell": 1}, "mean_difference": 0.0, "mean_absolute_difference_as_percent_of_the_mean_size": null, "mean_absolute_difference_in_changes_between_members_as_percent_of_their_mean_size": null}}}]}